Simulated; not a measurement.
{"film": "amorphous In–Ga–Zn oxide (In:Ga:Zn = 5:1:3)", "defect": "one added Cl", "series": "Added Cl atoms in amorphous In–Ga–Zn oxide (In:Ga:Zn = 5:1:3), from site to site", "method": "Plane-wave PAW DFT in our DFT code, at the one k-point (¼, ¼, ¼) and at the film's own fixed lattice. r²SCAN found the structures, with the middle of a smooth cutoff at 330 eV in the searches and then at 540 eV. HSE06, DD-PBE0 and HISS are single points at those structures, at 510 eV. DD-PBE0 has 1/ε∞ = 0.255 of exact exchange, by the film's calculated ε∞, and HISS is a double range-separated hybrid. An even number of electrons was relaxed without spin, and then tested for a lower magnetic state in r²SCAN, but not in the hybrids. \"HSE06, relaxed\" is no single point, but has each structure converged again in HSE06. At each charge DFT relaxed starting structures about the site. Where a first round of those gave a form of the wanted sort, with an even number of electrons, a learned potential proposed more. The lowest form of that sort was taken, which needn't be the lowest in the cell. Where hops were searched, it then settled, step by step, into any lower minimum that it reaches with its charge kept, either over less than 0.2 eV or, if that minimum is no hop away, by a way no higher than its lowest hop. The film wasn't annealed about it. Only the ion Cl⁻ was searched, between the film's atoms or in the place of an O that it pushes out. The first starts lay within about 3.5 Å of the chosen O, and were followed wherever they relaxed to. A hop moves the defect by over 1.5 Å, or changes which anions are bonded to each other. It keeps its charge all the way, and in r²SCAN has a barrier back of at least 0.15 eV. Ways on which the charge leaves for a band weren't aimed at, and don't count. A move of under 2.5 Å counts only if the ion both loses a metal and gains one. Changing places with an O was hardly searched. A hop may only cross the void that it's in, and leaving that can take several times as much, so the lowest doesn't show how mobile it is. A hop's barrier is r²SCAN's highest saddle over the start, with no zero-point energy or correction for images. Where it has several, those within 0.1 eV of that one were tested too, and some lower ones, as where its prefactor is large. Its rate adds the waiting time over any of them that lengthens the wait by a quarter or more in some method. An untested one may still be the slowest. A rate is along that one way, and counts no time in any minimum but the start. A hop's end may fall further. A single hop may be undone, so these aren't the activation energies of diffusion. Climbing-image nudged elastic bands (NEBs) ran towards the likeliest neighbouring minima. A saddle was sought at each hump, and any that converged was relaxed down both sides, until saddles, or NEBs with no hump, joined the two ends, or a few rounds had run. The lowest hops found are given, with each sort of end in turn. Rates are from harmonic transition-state theory with quantum modes and no thermal expansion, times Skodje and Truhlar's tunnelling factor for a parabolic barrier. A prefactor is one saddle's rate divided by exp(−barrier/kT), so it includes the zero-point energy, which the barrier leaves out. Every method's rate has r²SCAN's prefactor, in which any other mode within 15 cm⁻¹ of zero counts as 15. The modes are the whole cell's, at the lower cutoff. Structures and charges are r²SCAN's. A way that was still unjoined after a few rounds of NEBs was dropped, unless those put it under every joined hop, in which case more were run. In, Ga and Zn count as bonded to O, F or N within 2.65, 2.35 and 2.5 Å, and to Cl within 0.35 more. Two anions are bonded within 2.1 Å, or 2.3 with Cl. A metal's count of O leaves out an added O₂. Its bond to O is broken or made if it passes that length by 0.15 Å on both sides.", "film's_making": "The film is modelled by 6 cubic, periodic and stoichiometric cells of 168 atoms, with no surface and no hydrogen of their own. A learned potential cooled each from a melt, at 10 K/ps from 1,900 to 700 K, at no pressure. 2 more of this film's cells were dropped for beginning to crystallise. r²SCAN relaxed the cells to zero pressure, though a cube keeps a shear stress of about 1 GPa, and aged them: it put a vacancy (neutral, and +2) or a proton at each O, or a hydride beside each metal atom, relaxed, undid that and relaxed again, and kept any form that was over 0.04 eV lower with no O–O or metal–metal bond. A wider search can still find lower ones. A sputtered or ALD film isn't made so, and its structure may differ.", "known_errors": "At 14 sites of seven such defects in two compositions, r²SCAN's search was repeated with about twice the starts and paths. Two, of F and Cl in an O's place, found lower starts and hadn't ended. Of the others' 14 lowest barriers, eight stayed within 0.05 eV, and six fell, by 3 to 23%, so a lower hop is often missed. Converged again in cells four times as large, in r²SCAN at the lower cutoff, 13 barriers moved by 0.06 eV (root mean square; 4% of their mean), and one of them by about 20%. Another, which moves 26 atoms, didn't converge there. At the same structures, 94 r²SCAN barriers, none of them O₂'s, differed in VASP by 0.05 eV (root mean square; 4% of their mean), and the oxide ion's by 9%. Against the RPA at the same structures, 131 barriers of F, Cl, N₂ and the oxide ion differed by 8% in r²SCAN, 4% in HSE06, 5% in DD-PBE0 and 14% in HISS (root mean squares, over their mean of 1.3 eV). These defects' prefactors weren't tested, and nor was the harmonic approximation.", "lab_check": "We know of no measured barrier or rate that is surely this defect's, so these values are unchecked.", "cell": {"atoms": "In40 Ga8 Zn24 O96", "side_Å": 12.89, "film's_density_g/cm³": 6.31}, "site": "cell 1, site 163, an O that was chosen at random, apart from its cell's others", "charges": [{"charge": "−1", "start": {"it_is": "a chloride ion", "its_anions": [{"atom": "Cl", "its_metals_(and_how_many_O_each_has)": "In at 2.38 Å (5 O), Zn at 2.50 Å (4 O), Ga at 2.67 Å (4 O)", "Bader_charge_e": -0.66}]}, "search": "21 relaxations at neighbouring places, 34 NEBs and 14 saddles, some of which may be the same", "hops": [{"hop": "Cl moves to another place", "its_move_Å": 2.88, "its_metals": {"kept": "Zn", "lost": "InGa", "gained": "Zn2"}, "saddles_on_the_way": 3, "film's_change": {"furthest_move": "Cl by 2.88 Å", "move_over_0.5_Å": "1 Cl and 2 O", "bonds_broken": "2 In–O and 1 Zn–O", "bonds_made": "2 In–O and 2 Zn–O"}, "saddle": {"its_unstable_mode_moves_most": "Cl", "its_anions": [{"atom": "Cl", "its_metals_(and_how_many_O_each_has)": "Zn at 2.30 Å (3 O), Zn at 2.38 Å (3 O), Ga at 2.58 Å (4 O)", "Bader_charge_e": -0.68}], "atoms_within_3.5_Å_of_the_moving_Cl_xyz": "Cl 0.00 0.00 0.00; Zn 0.31 -2.19 0.62; Zn 1.00 -0.72 -2.04; Ga -0.98 1.18 2.08; O -0.69 0.09 -2.67; O 0.64 0.52 2.65; O -1.04 2.50 0.63; O 0.70 -2.46 -1.25; Zn 2.13 1.30 1.65; In -1.39 2.22 -1.51; O -2.31 -0.08 2.23; In -2.24 -1.18 -2.00; O 0.92 2.84 -1.53", "imaginary_wavenumber_cm⁻¹": 88}, "end": {"it_is": "a chloride ion", "its_anions": [{"atom": "Cl", "its_metals_(and_how_many_O_each_has)": "Zn at 2.33 Å (3 O), Zn at 2.36 Å (4 O), Zn at 2.36 Å (3 O)", "Bader_charge_e": -0.66}]}, "end_over_the_start_eV": {"r²SCAN": 0.55, "HSE06": 0.69, "DD-PBE0": 0.69, "HISS": 0.84, "HSE06, relaxed": 0.7}, "barrier_eV": {"r²SCAN": 0.75, "HSE06": 0.89, "DD-PBE0": 0.9, "HISS": 1.06, "HSE06, relaxed": 0.92}, "barrier's_range_across_methods": {"eV": 0.31, "percent_of_their_mean": 34}, "zero-point_change_eV": -0.05, "rates": {"100 °C": {"prefactor_THz": 81.0, "log10_of_the_rate_per_second": {"r²SCAN": 3.8, "HSE06": 1.8, "DD-PBE0": 1.7, "HISS": -0.4, "HSE06, relaxed": 1.5}, "range_in_decades": 4.2}, "250 °C": {"prefactor_THz": 71.0, "log10_of_the_rate_per_second": {"r²SCAN": 6.6, "HSE06": 5.2, "DD-PBE0": 5.2, "HISS": 3.6, "HSE06, relaxed": 5.0}, "range_in_decades": 3.0}, "400 °C": {"prefactor_THz": 67.0, "log10_of_the_rate_per_second": {"r²SCAN": 8.2, "HSE06": 7.1, "DD-PBE0": 7.1, "HISS": 5.9, "HSE06, relaxed": 7.0}, "range_in_decades": 2.3}}}, {"hop": "Cl moves to another place", "its_move_Å": 2.9, "its_metals": {"kept": "GaZn", "lost": "In", "gained": "InZn"}, "saddles_on_the_way": 2, "at_the_highest": "a rearrangement on the way", "film's_change": {"furthest_move": "Cl by 2.90 Å", "move_over_0.5_Å": "1 Cl, 6 O, 1 Ga, 2 Zn and 2 In", "bonds_broken": "4 In–O, 1 Ga–O and 4 Zn–O", "bonds_made": "4 In–O, 1 Ga–O and 4 Zn–O"}, "saddle": {"its_unstable_mode_moves_most": "O", "its_anions": [{"atom": "Cl", "its_metals_(and_how_many_O_each_has)": "Zn at 2.32 Å (3 O), Ga at 2.43 Å (4 O), In at 2.66 Å (5 O), Zn at 2.75 Å (4 O)", "Bader_charge_e": -0.66}], "moving_O's_metals": "Zn at 1.87 Å (4 O), Zn at 1.96 Å (4 O), Zn at 2.02 Å (4 O)", "atoms_within_3.5_Å_of_the_moving_O_xyz": "O 0.00 0.00 0.00; Zn 0.28 1.41 1.20; Zn -1.02 -0.26 -1.66; Zn 1.29 -1.46 0.52; Zn -1.77 -1.83 0.69; O -0.18 -2.08 1.83; O 0.51 0.16 -2.75; In 0.96 2.04 -1.79; O -1.55 -2.16 -1.21; O 1.77 2.39 0.21; O 2.76 -0.45 1.24; Cl -3.06 0.01 0.15; O 0.95 1.00 3.01; O 1.36 -3.08 -0.63; O -1.00 2.90 -1.58", "imaginary_wavenumber_cm⁻¹": 76}, "end": {"it_is": "a chloride ion", "its_anions": [{"atom": "Cl", "its_metals_(and_how_many_O_each_has)": "Ga at 2.38 Å (4 O), Zn at 2.41 Å (3 O), Zn at 2.54 Å (4 O), In at 2.77 Å (5 O)", "Bader_charge_e": -0.68}]}, "end_over_the_start_eV": {"r²SCAN": 1.25, "HSE06": 1.2, "DD-PBE0": 1.21, "HISS": 1.26, "HSE06, relaxed": 1.21}, "barrier_eV": {"r²SCAN": 1.61, "HSE06": 1.55, "DD-PBE0": 1.56, "HISS": 1.61, "HSE06, relaxed": 1.55}, "barrier's_range_across_methods": {"eV": 0.07, "percent_of_their_mean": 4}, "zero-point_change_eV": 0.02, "other_saddles_that_slow_it": [{"over_r²SCAN's_highest_eV": {"r²SCAN": -0.05, "HSE06": -0.04, "DD-PBE0": -0.04, "HISS": -0.07}, "imaginary_wavenumber_cm⁻¹": 51, "zero-point_change_eV": 0.03, "prefactor_THz": {"100 °C": 1.0, "250 °C": 1.2, "400 °C": 1.3}}], "rates": {"100 °C": {"prefactor_THz": 3.5, "log10_of_the_rate_per_second": {"r²SCAN": -9.5, "HSE06": -8.6, "DD-PBE0": -8.8, "HISS": -9.4, "HSE06, relaxed": -8.6}, "range_in_decades": 0.9}, "250 °C": {"prefactor_THz": 4.0, "log10_of_the_rate_per_second": {"r²SCAN": -3.2, "HSE06": -2.7, "DD-PBE0": -2.8, "HISS": -3.2, "HSE06, relaxed": -2.6}, "range_in_decades": 0.6}, "400 °C": {"prefactor_THz": 4.2, "log10_of_the_rate_per_second": {"r²SCAN": 0.2, "HSE06": 0.6, "DD-PBE0": 0.5, "HISS": 0.2, "HSE06, relaxed": 0.7}, "range_in_decades": 0.5}}, "notes": ["Its rates count the other saddle given too, while the barrier and the prefactor beside them are those of r²SCAN's highest alone. A height over it is from single points at both saddles, as the search left them, with spin tested only at a narrow gap. Relaxed HSE06 takes HSE06's.", "Much of the cell rearranges on the way, so its barrier and prefactor may depend strongly on the cell's size."]}], "barriers_of_the_other_hops_that_were_found,_in_r²SCAN_at_the_lower_cutoff_eV": [1.76, 1.84]}], "note_on_the_runs": "A run of rough relaxations has up to four, with the time of all and the steps of the longest.", "run_times": ["rough r²SCAN relaxations of a search, in our DFT code, 6 runs (169 atoms): 192 to 1,814 s each on 4 vCPUs (AMD EPYC, Intel Xeon).", "rough r²SCAN bands, with their saddles and descents, in our DFT code, 34 runs (169 atoms): 347 to 10,025 s each on 4 vCPUs (AMD EPYC, Intel Xeon).", "r²SCAN saddle search and single point, in our DFT code, 2 runs (169 atoms): 320 to 511 s each on 8 vCPUs (AMD EPYC, Intel Xeon).", "single points in HSE06, DD-PBE0, HISS, with the search for lower states, in our DFT code, 4 runs (169 atoms): 39 to 62 s each on one H100.", "HSE06 saddle search and single point, in our DFT code, 2 runs (169 atoms): 32 to 36 s each on one H100.", "r²SCAN relaxation and single point, in our DFT code, 2 runs (169 atoms): 170 to 171 s each on 8 vCPUs (AMD EPYC).", "HSE06 relaxation and single point, in our DFT code, 2 runs (169 atoms): 29 to 30 s each on one H100.", "the whole cell's rough r²SCAN force constants, by finite differences, in our DFT code, 4 runs (169 atoms): 213 to 277 s each on one H100.", "single points in r²SCAN, HSE06, DD-PBE0, HISS, with the search for lower states, in our DFT code, 2 runs (169 atoms): 41 to 49 s each on one H100."]}